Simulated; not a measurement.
{"formula": "Ra2OAtF", "space_group": "C2/m", "property": "relaxed structure and formation energy", "method": {"name": "r²SCAN+rVV10", "program": "our DFT code", "known_error": "On compounds with a large volume per atom in our tests, it missed measured formation enthalpies by 0.06 eV per atom and volumes by 1.7% on average."}, "notes": ["A learned potential took the relaxation's first steps, and DFT finished it. No distortion of lower symmetry was looked for, except any that an order of spins or orbitals brings, so the crystal may be unstable against one.", "The values with spin–orbit coupling rest on a further run, with no atom moved. All the others leave it out. In our tests on six compounds, our DFT code and VASP differed by 0.01 eV per atom on average in the coupling's effect on the formation energy.", "The hull is built from a list of measured and predicted phases of these elements, in the same method. Most of those were relaxed by a learned potential and then loosely by DFT, which in a few left the potential's cell as it was.", "A label such as Ra1 counts that element's sites, in the structure's order.", "Our list of phases has no other structure of this formula, so none was compared.", "Nearly all the compounds of At and Ra from which the hull is built are copies of like elements' compounds, so a missing competing phase is likelier than usual.", "Spin–orbit coupling, left out unless a result names it, is strong in At. In our r²SCAN tests it raised four astatides' formation energies by 0.2 eV per At atom, lowered KAtF₄'s by as much, and narrowed the astatides' gaps by up to 0.9 eV.", "The gap in r²SCAN+rVV10 is typically 20 to 30% too narrow, by our tests."], "values": {"formation_energy_eV_per_atom": -2.881, "energy_above_hull_meV_per_atom": 0, "band_gap_eV": 2.63, "gap_is_direct": false, "least_direct_gap_eV": 2.82, "density_g_per_cm3": 7.33, "volume_Å3_per_atom": 31.57, "magnetic_order": "none", "formation_energy_with_spin_orbit_eV_per_atom": -2.841, "band_gap_with_spin_orbit_eV": 2.53, "least_direct_gap_with_spin_orbit_eV": 2.57, "dimensions_of_bonding": 3, "is_polar": false, "nearest_neighbours_Å": {"Ra–O": 2.62, "Ra–F": 2.66, "Ra–At": 3.83}, "neighbours": {"Ra1": "2 O at 2.63 Å, 1 F at 2.68 Å and 5 At (2 at 3.92, 1 at 4.01 and 2 at 4.09 Å) [RaO₂FAt₅ square antiprism]", "Ra2": "2 O at 2.62 and 2.64 Å, 3 F (2 at 2.66 and 1 at 2.82 Å) and 2 At at 3.83 Å", "O": "4 Ra (1 at 2.62, 2 at 2.63 and 1 at 2.64 Å)", "At": "7 Ra at 3.83 to 4.09 Å", "F": "4 Ra (2 at 2.66, 1 at 2.68 and 1 at 2.82 Å)"}, "shortest_distances_of_other_pairs_Å": {"Ra–Ra": 3.95}, "lowest_mixture_of_other_formulas": [{"formula": "Ra2OAt2", "space_group": "Ibam", "share_of_atoms": 0.5, "formation_energy_eV_per_atom": -2.235, "structure_is_by_analogy": true}, {"formula": "RaF2", "space_group": "Fm-3m", "share_of_atoms": 0.3, "formation_energy_eV_per_atom": -4.109}, {"formula": "RaO", "space_group": "P6_3/mmc", "share_of_atoms": 0.2, "formation_energy_eV_per_atom": -2.607, "structure_is_by_analogy": true}], "energy_above_that_mixture_meV_per_atom": -10}, "structure": {"cell": {"a": 14.648, "b": 4.484, "c": 11.033, "beta": 119.41}, "sites": [["Ra", "4i", 0.0345, 0, 0.3002], ["Ra", "4i", 0.349, 0, 0.9406], ["O", "4i", 0.469, 0, 0.8265], ["At", "4i", 0.3294, 0, 0.3664], ["F", "4i", 0.1534, 0, 0.9311]], "relaxed_in": "r²SCAN+rVV10", "before_relaxation": {"source": "a guess, made by putting other elements into another crystal's structure, with its cell estimated from like compounds, by learned potentials and a fit to DFT's volumes", "space_group": "C2/m", "cell": {"a": 15.06, "b": 4.602, "c": 11.275, "beta": 119.79}, "sites": [["Ra", "4i", 0.0472, 0, 0.2998], ["Ra", "4i", 0.3535, 0, 0.9516], ["O", "4i", 0.4627, 0, 0.8289], ["At", "4i", 0.3399, 0, 0.3556], ["F", "4i", 0.1444, 0, 0.9244]]}}, "notes_on_the_results": {"notes": ["Through its 2 O and 1 F, Ra1 shares edges with 2 Ra, and corners with 5 Ra (Ra–O/F–Ra 114 to 126°). Through its 2 O and 3 F, Ra2 shares edges with 5 Ra, and corners with 5 Ra (Ra–O/F–Ra 114 to 126°). That count leaves out At.", "The formation energy is relative to bcc Ra, O₂ molecules, solid At₂ (a calculated form, as the solid has never been made) and F₂ molecules.", "Astatine and radium have no stable isotopes, so this crystal is radioactive.", "No moments survive from a start with parallel spins.", "The band gap is indirect, from a point near k = (0.14, 0.51, −0.04) to Γ. The least direct gap lies at Γ. Here k is in the reciprocal axes of the conventional cell."]}, "run_times": {"relaxation_and_ground_state": ["The learned potential PET-MAD, first guess at the structure, which DFT may not use (10 atoms): 9 s on 4 vCPUs (AMD EPYC).", "Our DFT code, r²SCAN+rVV10 single point, 2 runs (10 atoms): 53 s (20 k-points) and 2.0 min (30 k-points, spin-polarised) on 4 vCPUs (Intel Xeon).", "Our DFT code, r²SCAN+rVV10 single point (10 atoms, 120 k-points): 16 s on 16 vCPUs (Intel Xeon).", "Our DFT code, r²SCAN+rVV10 relaxation (10 atoms, 30 k-points, 13 steps): 2.1 min on 16 vCPUs (Intel Xeon).", "Our DFT code, r²SCAN+rVV10 single point with band energies (10 atoms, 30 k-points, bands at 87 k-points): 23 s on 16 vCPUs (Intel Xeon).", "Our DFT code, r²SCAN+rVV10 single point with band energies (10 atoms, 30 k-points, bands at 28 k-points): 75 s on 4 vCPUs (Intel Xeon).", "Our DFT code, r²SCAN+rVV10+SOC single point with band energies (10 atoms, 20 k-points, bands at 12 k-points): 83 s on 16 vCPUs (Intel Xeon).", "Together these used 84 vCPU-minutes."]}}